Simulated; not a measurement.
{"formula": "ZrTaIr6", "space_group": "P4/mmm", "property": "Bader charges", "method": {"name": "r²SCAN, with Bader's analysis of the density", "program": "our DFT code", "known_error": "In our tests on over 100 crystals, our DFT code's and VASP's mean charges of an element differed by 0.01 e in the median, and by about 0.3 e at most, in perchlorates, where our DFT code's match a calculation with all the electrons."}, "notes": ["A Bader charge is not an oxidation state: in a salt it's usually smaller, and in an alloy it also counts how the atoms share the space.", "Our own script averages the atoms' charges, and gives any maximum of the density on a bond between two like atoms of a non-metal or metalloid to those atoms.", "Electrons between the atoms, as in an electride, count as an atom's unless the density has a maximum there.", "The values leave out spin–orbit coupling."], "values": {"mean_charges_e": {"Zr": 1.86, "Ta": 1.8, "Ir": -0.61}, "mean_basin_volumes_Å3": {"Zr": 10.8, "Ta": 11.1, "Ir": 16.5}}, "structure": {"cell": {"a": 5.557, "c": 3.92}, "sites": [["Zr", "1a", 0, 0, 0], ["Ta", "1c", 0.5, 0.5, 0], ["Ir", "2f", 0, 0.5, 0], ["Ir", "4k", 0.2552, 0.2552, 0.5]], "relaxed_in": "r²SCAN", "starting_structure": "a guess, made by putting other elements into another crystal's structure, and relaxing or resizing it with learned potentials"}, "ground_state": {"method": "r²SCAN", "program": "our DFT code", "energy_above_hull_meV_per_atom": 0, "magnetic_order": "none"}, "notes_on_the_results": {"notes": ["The remaining notes are on the crystal's structure and ground state.", "An estimate puts this formula's other structure higher. It rests on a stored DFT result in our DFT code's r²SCAN."]}, "run_times": {"this_property": ["Our DFT code, r²SCAN single point with Bader charges (8 atoms, 784 k-points): 26 s on 4 vCPUs (AMD EPYC)."]}}